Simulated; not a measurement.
{"formula": "Na4MnGe2Se6", "space_group": "C2", "property": "orbital make-up of the electronic states", "method": {"name": "r²SCAN, with Löwdin's projections of the states", "program": "our DFT code", "known_error": "In our tests on 61 crystals, our DFT code and VASP agreed within 0.05 eV on a centre and 1 point on a share nine times in ten, but another choice of orbitals often changes a share by 10 to 60% of itself, and typically moves a centre by 0.1 eV, or by 0.3 for an early metal's d and 0.7 for a metal's p."}, "notes": ["Our DFT code projects the states on free atoms' orbitals, made orthogonal by Löwdin's method, and our own script averages over energy, so counts and shares are approximate.", "A shell's centre is the mean energy of the middle 80% of its filled states, over all its element's atoms, and its marks are the means around their 10% and 90% points. Its count includes its share of the bonds, so a formally empty shell has one too.", "Energies are from the valence-band top, and states are counted down to −12 eV, or −17 for Ge 4s, Ge 4p and Se 4p. A shell may have gaps between its marks, so its centre is a mean and needn't be a level. Weight in a distant band can pull a mark far out, and the centre too.", "The shares of the highest filled and the lowest empty state are means over any states that are degenerate with them. Those within 0.3 eV can differ, since a flatter band nearby can outweigh that state.", "The rest of the states lies in shells that aren't named, such as most elements' outer s, or in no orbital, as between the atoms. Most metals' empty p shells aren't projected on, so their neighbours' counts and shares take in part of that weight.", "These states are calculated without spin–orbit coupling, which would split Se 4p.", "The remaining notes are on the crystal's structure and ground state.", "r²SCAN can choose the wrong magnetic order, or give one to a crystal that really has none."], "caution": "The crystal's structure or ground state is in some doubt; see the notes after the results.", "structure": {"cell": {"a": 7.733, "b": 11.965, "c": 7.097, "beta": 106.82}, "sites": [["Na", "2a", 0, 0, 0], ["Na", "2a", 0, 0.3099, 0], ["Na", "2a", 0, 0.6755, 0], ["Na", "2b", 0, 0.8466, 0.5], ["Mn", "2b", 0, 0.4846, 0.5], ["Ge", "4c", 0.1629, 0.1617, 0.5562], ["Se", "4c", 0.2246, 0.5037, 0.2511], ["Se", "4c", 0.2282, 0.65, 0.7205], ["Se", "4c", 0.2316, 0.3322, 0.734]], "relaxed_in": "r²SCAN", "starting_structure": "a guess, made by putting other elements into another crystal's structure, and relaxing or resizing it with learned potentials"}, "values": {"filled_shells": {"Mn 3d": {"electrons_per_atom": 5.3, "centre_eV": -2.62, "lower_mark_eV": -3.5, "upper_mark_eV": -0.9}, "Ge 4s": {"electrons_per_atom": 1.3, "centre_eV": -9.29, "lower_mark_eV": -13.6, "upper_mark_eV": -5.5}, "Ge 4p": {"electrons_per_atom": 2.4, "centre_eV": null, "lower_mark_eV": null, "upper_mark_eV": -1.8}, "Se 4p": {"electrons_per_atom": 4.9, "centre_eV": -2.05, "lower_mark_eV": -4.3, "upper_mark_eV": -0.6}}, "shares_within_0.3_eV_of_the_valence_band_top_percent": {"Se 4p": 74, "Mn 3d": 21, "Ge 4p": 1, "the rest": 4}, "shares_within_0.3_eV_of_the_conduction_band_bottom_percent": {"Se 4p": 46, "Ge 4s": 30, "Mn 3d": 6, "Ge 4p": 2, "the rest": 16}, "shares_of_the_highest_filled_state_percent": {"Se 4p": 76, "Mn 3d": 20, "Ge 4p": 1, "the rest": 3}, "shares_of_the_lowest_empty_state_percent": {"Se 4p": 47, "Ge 4s": 31, "Mn 3d": 5, "Ge 4p": 1, "the rest": 16}}, "ground_state": {"method": "r²SCAN", "program": "our DFT code", "energy_above_hull_meV_per_atom": 2, "magnetic_order": "antiferromagnetic"}, "notes_on_the_results": {"notes": ["Part of Ge 4p lies far down, among the s bands, which pull its lower mark down to −12.4 eV, and can pull its centre too, which comes out at −5.10 eV, so neither is given as a value.", "The remaining notes are on the crystal's structure and ground state.", "The spins lie 7.1 Å or more apart and hardly couple, so they would be paramagnetic at all but the lowest temperatures.", "Without a U, the gap in r²SCAN of a compound with moments on an open d shell can be several times too narrow."]}, "run_times": {"this_property": ["Our DFT code, r²SCAN single point with density of states (26 atoms, 48 k-points, 320-point k-mesh for the density of states, spin-polarised): 13 min on 16 vCPUs (Intel Xeon)."]}}